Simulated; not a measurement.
{"film": "amorphous In–Zn oxide (In:Zn = 5:1)", "defect": "one H in an oxygen vacancy", "series": "Single H atoms in oxygen vacancies in amorphous In–Zn oxide (In:Zn = 5:1), from site to site", "method": "Plane-wave PAW DFT in our DFT code, at the one k-point (¼, ¼, ¼) and at the film's own fixed lattice. r²SCAN found the structures, with the middle of a smooth cutoff at 330 eV in the searches and then at 540 eV. HSE06, DD-PBE0 and HISS are single points at those structures, at 510 eV. DD-PBE0 has 1/ε∞ = 0.244 of exact exchange, by the film's calculated ε∞, and HISS is a double range-separated hybrid. An even number of electrons was relaxed without spin, and then tested for a lower magnetic state in r²SCAN, but in the hybrids only at saddles with a narrow gap. \"HSE06, relaxed\" is no single point, but has each structure converged again in HSE06. At each charge DFT relaxed starting structures about the site, and for a full shell that stayed there a learned potential proposed more. The lowest form at the site was taken, which needn't be the lowest in the cell. Where hops were searched, it then settled, step by step, into any lower minimum that it reaches with its electrons kept, either over less than 0.2 eV or, if that minimum is no hop away, by a way no higher than its lowest hop. Values are for the settled form unless they say otherwise. Only forms with the H on metal were searched, and a hydroxyl beside trapped electrons may lie lower. Further electrons count as the defect's if a metal within 4.2 Å of the H has a good share of them, so their trap may be a new bond beside it. Some starts at −1 moved metals or an O by 1 to 3 Å to make room for one, and how fast such a form arises is unknown. The learned potential followed up only the first round of those starts, and only where that gave a new or lower form. A hop moves an O or H by over 1.5 Å to another site, or changes what an H is bonded to. It keeps any trapped electrons at every minimum and saddle on its way, and in r²SCAN has a barrier back of at least 0.15 eV. Its barrier is r²SCAN's highest saddle over the start, with no zero-point energy or correction for images. Where it has several, those within 0.1 eV of that one were tested too, and some lower ones, as where its prefactor is large. Its rate adds the waiting time over any of them that lengthens the wait by a quarter or more in some method. An untested one may still be the slowest. A rate is along that one way, and counts no time in any minimum but the start. A hop's end may fall further. A single hop may be undone, so these aren't the activation energies of diffusion. Climbing-image nudged elastic bands (NEBs) ran towards the likeliest neighbouring minima. A saddle was sought at each hump, and any that converged was relaxed down both sides, until saddles, or NEBs with no hump, joined the two ends, or a few rounds had run. The lowest hops found are given, with each sort of end in turn. Rates are from harmonic transition-state theory with quantum modes and no thermal expansion, times Skodje and Truhlar's tunnelling factor for a parabolic barrier. A prefactor is one saddle's rate divided by exp(−barrier/kT), so it includes the zero-point energy, which the barrier leaves out. Every method's rate has r²SCAN's prefactor, in which any other mode within 15 cm⁻¹ of zero counts as 15. The modes are the whole cell's, at the lower cutoff. Structures and charges are r²SCAN's. In, Ga and Zn count as bonded to O within 2.65, 2.35 and 2.5 Å, and to H within 2.45, 2.2 and 2.25. A bond to O is broken or made if it passes that by 0.15 Å on both sides. Coordinates are in Å from the O, the vacant site, the H or the middle of two H.", "film's_making": "The film is modelled by 7 cubic, periodic and stoichiometric cells of 174 atoms, with no surface and no hydrogen of their own. A learned potential cooled each from a melt, at 30 K/ps from 1,900 to 700 K, at no pressure. Most compositions were cooled more slowly, but those like this one then tend to crystallise. 1 more of this film's cells was dropped for beginning to crystallise. r²SCAN relaxed the cells to zero pressure, though a cube keeps a shear stress of about 1 GPa, and aged them: it put a vacancy (neutral, and +2) or a proton at each O, or a hydride beside each metal atom, relaxed, undid that and relaxed again, and kept any form that was over 0.04 eV lower with no O–O or metal–metal bond. A wider search can still find lower ones. A sputtered or ALD film isn't made so, and its structure may differ.", "known_errors": "At 34 sites r²SCAN's search was repeated with twice the effort and another seed. Of their 50 lowest barriers, 37 stayed within 0.05 eV. The rest moved by a median of 24%, and three several-fold, mostly as the defect began in another form. At the full cutoff and with opposite finite differences, 12 hops' r²SCAN prefactors moved by 0.08 of a decade (root mean square; 20%), but the harmonic approximation itself wasn't tested. Converged again in cells eight times as large, in r²SCAN at the lower cutoff, 61 barriers moved by 0.10 eV (root mean square; 12% of their mean), and most where the defect rearranges the film widely. Nine more had saddles whose filled level lay over r²SCAN's conduction edge or within 0.3 eV of it, and at least four of those ionised. Even with their electrons kept at the defect, the nine fell by 25% on average (17% in HSE06 at those structures), and two by over 75%. At the same structures, 31 r²SCAN barriers differed in VASP by 0.05 eV (root mean square; 6%). Against the RPA at the same structures, 36 barriers of defects with H were on average 12% lower in r²SCAN, and 7 to 8% in HSE06 and DD-PBE0, while HISS's scattered by 12%. For 24 of bare vacancies, the root mean square difference was 5% in HSE06 and DD-PBE0, 10% in r²SCAN and 14% in HISS.", "lab_check": "We found no measured barrier or rate that is known to be this defect's, so these values are unchecked. Models of films' anneals and transistors' drift that were built on like calculations have missed their tests against measurements.", "cell": {"atoms": "In60 Zn12 O102", "side_Å": 13.3, "film's_density_g/cm³": 6.63}, "site": "cell 1, site 137 (In3), an O that was chosen at random, apart from its cell's others", "charges": [{"charge": "+1", "start": {"vacant_O_site_in_the_perfect_film": {"its_metals_(and_how_many_O_each_has)": "In at 2.06 Å (5 O), In at 2.13 Å (5 O), In at 2.24 Å (6 O)", "Bader_charge_e": -1.3, "electron's_potential_energy_over_the_mean_at_O_eV": 0.32}, "hydrogen_is": "H on metal", "hydrogen": [{"nearest_O_Å": 2.82, "its_metals": "In at 1.91 Å (5 O), In at 2.16 Å (4 O)", "Bader_charge_e": -0.47}]}, "search": "36 relaxations at neighbouring places, 29 NEBs and 31 saddles", "ionising": "It can give electrons to the conduction band, as it becomes a hydroxyl. In r²SCAN the lowest such way found has its top 1.21 eV over the start. That is only an upper bound, and has no rate, since the band lies well over its true edge at this k-point.", "hops": [{"hop": "from H on metal to a hydroxyl", "saddles_on_the_way": 1, "H_moves_Å": [2.02], "film's_change": {"furthest_move": "In by 0.65 Å", "move_over_0.5_Å": "1 In", "bonds_broken": "1 In–O", "bonds_made": "1 In–O"}, "saddle": {"its_unstable_mode_moves_most": "H", "hydrogen": [{"nearest_O_Å": 1.582, "its_metals": "In at 1.92 Å (5 O)", "Bader_charge_e": -0.09}], "atoms_within_3.5_Å_of_the_moving_H_xyz": "H 0.00 0.00 0.00; O -0.10 1.46 -0.61; In -0.44 -0.70 1.73; O 0.51 1.28 2.23; O -2.66 -0.19 0.70; In -1.36 1.22 -2.22; In 2.27 -1.08 -1.40; In -2.13 -1.88 -0.49; O -1.82 -0.84 -2.29; O 2.98 0.68 -0.41; In -0.31 3.09 0.92; In 2.52 1.40 1.47; In 1.86 2.13 -1.61; O 1.68 0.32 -2.80", "imaginary_wavenumber_cm⁻¹": 1139}, "end": {"hydrogen_is": "a hydroxyl", "hydrogen": [{"nearest_O_Å": 0.975, "next_O_Å": 2.5, "between_those_O_Å": 2.96, "nearest_O's_metals": "In at 2.12 Å (4 O), In at 2.31 Å (6 O), In at 2.39 Å (6 O)", "Bader_charge_e": 0.53}], "trapped_electrons": {"of_the_highest_filled_level": "In with 4 O has 20% (and gains 0.74 e)"}}, "end_over_the_start_eV": {"r²SCAN": -0.35, "HSE06": -0.4, "DD-PBE0": -0.38, "HISS": -0.18, "HSE06, relaxed": -0.4}, "barrier_eV": {"r²SCAN": 0.87, "HSE06": 0.93, "DD-PBE0": 0.93, "HISS": 1.15, "HSE06, relaxed": 0.94}, "barrier's_range_across_methods": {"eV": 0.28, "percent_of_their_mean": 29}, "zero-point_change_eV": -0.04, "rates": {"100 °C": {"prefactor_THz": 38.0, "log10_of_the_rate_per_second": {"r²SCAN": 1.8, "HSE06": 1.1, "DD-PBE0": 1.0, "HISS": -2.0, "HSE06, relaxed": 0.9}, "range_in_decades": 3.8, "H's_rate_over_D's": 2.5}, "250 °C": {"prefactor_THz": 19.0, "log10_of_the_rate_per_second": {"r²SCAN": 4.9, "HSE06": 4.4, "DD-PBE0": 4.3, "HISS": 2.2, "HSE06, relaxed": 4.3}, "range_in_decades": 2.7, "H's_rate_over_D's": 1.8}, "400 °C": {"prefactor_THz": 15.0, "log10_of_the_rate_per_second": {"r²SCAN": 6.7, "HSE06": 6.2, "DD-PBE0": 6.2, "HISS": 4.5, "HSE06, relaxed": 6.2}, "range_in_decades": 2.1, "H's_rate_over_D's": 1.6}}, "notes": ["At the end, in r²SCAN, the highest filled level lies over the conduction edge or within 0.3 eV of it, so in a larger cell the band may take its electrons."]}, {"hop": "from H on metal to a hydroxyl", "saddles_on_the_way": 1, "H_moves_Å": [2.1], "film's_change": {"furthest_move": "O by 0.75 Å", "move_over_0.5_Å": "1 O, 1 Zn and 2 In", "bonds_broken": "1 In–O and 1 Zn–O", "bonds_made": "1 In–O and 1 Zn–O"}, "saddle": {"its_unstable_mode_moves_most": "H", "hydrogen": [{"nearest_O_Å": 1.457, "its_metals": "In at 2.10 Å (4 O), In at 2.32 Å (5 O)", "Bader_charge_e": -0.05}], "atoms_within_3.5_Å_of_the_moving_H_xyz": "H 0.00 0.00 0.00; O -0.76 0.05 -1.24; In -0.22 0.17 2.08; In -2.05 -1.09 -0.02; In 2.31 -0.25 -0.91; O 0.13 2.62 -0.16; O -2.37 0.65 1.23; In -1.11 2.09 -1.64; O 1.41 -1.99 -1.77; O 1.83 1.20 -2.28; In -0.29 -1.47 -2.80; O -1.33 -2.64 -1.31; O 0.73 2.05 2.62; O -2.18 -1.86 1.90", "imaginary_wavenumber_cm⁻¹": 1335}, "end": {"hydrogen_is": "a hydroxyl", "hydrogen": [{"nearest_O_Å": 0.975, "next_O_Å": 2.22, "between_those_O_Å": 2.83, "nearest_O's_metals": "In at 2.22 Å (5 O), In at 2.30 Å (5 O), In at 2.31 Å (4 O)", "Bader_charge_e": 0.56}], "trapped_electrons": {"of_the_highest_filled_level": "In with 4 O has 20% (and gains 0.64 e)"}}, "end_over_the_start_eV": {"r²SCAN": 0.05, "HSE06": 0.08, "DD-PBE0": 0.12, "HISS": 0.46, "HSE06, relaxed": 0.06}, "barrier_eV": {"r²SCAN": 1.17, "HSE06": 1.2, "DD-PBE0": 1.21, "HISS": 1.46, "HSE06, relaxed": 1.21}, "barrier's_range_across_methods": {"eV": 0.29, "percent_of_their_mean": 23}, "zero-point_change_eV": -0.06, "rates": {"100 °C": {"prefactor_THz": 310.0, "log10_of_the_rate_per_second": {"r²SCAN": -1.3, "HSE06": -1.6, "DD-PBE0": -1.8, "HISS": -5.2, "HSE06, relaxed": -1.8}, "range_in_decades": 3.9, "H's_rate_over_D's": 3.8}, "250 °C": {"prefactor_THz": 99.0, "log10_of_the_rate_per_second": {"r²SCAN": 2.8, "HSE06": 2.5, "DD-PBE0": 2.4, "HISS": -0.1, "HSE06, relaxed": 2.4}, "range_in_decades": 2.8, "H's_rate_over_D's": 2.0}, "400 °C": {"prefactor_THz": 68.0, "log10_of_the_rate_per_second": {"r²SCAN": 5.1, "HSE06": 4.9, "DD-PBE0": 4.8, "HISS": 2.9, "HSE06, relaxed": 4.8}, "range_in_decades": 2.2, "H's_rate_over_D's": 1.7}}, "notes": ["At the end, in r²SCAN, the highest filled level lies over the conduction edge or within 0.3 eV of it, so in a larger cell the band may take its electrons."]}, {"hop": "from H on metal to a hydroxyl", "saddles_on_the_way": 1, "H_moves_Å": [2.89], "film's_change": {"furthest_move": "Zn by 0.65 Å", "move_over_0.5_Å": "1 Zn", "bonds_broken": "1 In–O and 1 Zn–O", "bonds_made": "1 In–O and 1 Zn–O"}, "saddle": {"its_unstable_mode_moves_most": "H", "hydrogen": [{"nearest_O_Å": 1.456, "its_metals": "In at 2.09 Å (4 O)", "Bader_charge_e": -0.06}], "atoms_within_3.5_Å_of_the_moving_H_xyz": "H 0.00 0.00 0.00; O 0.55 -1.33 0.19; In -0.88 1.53 1.12; O 0.32 0.06 2.37; In 2.22 -0.13 1.22; Zn -0.60 -1.66 1.84; In -0.20 -2.16 -1.61; In 1.70 1.11 -1.89; In -2.63 0.32 -1.04; O 0.66 -0.51 -2.74; O 2.75 -0.30 -0.79; O -2.82 -0.46 0.89; O -1.98 -1.27 -2.31", "imaginary_wavenumber_cm⁻¹": 1350}, "end": {"hydrogen_is": "a hydroxyl", "hydrogen": [{"nearest_O_Å": 1.073, "next_O_Å": 1.35, "between_those_O_Å": 2.38, "nearest_O's_metals": "In at 2.08 Å (5 O), In at 2.12 Å (6 O), In at 2.58 Å (6 O)", "Bader_charge_e": 0.62}], "trapped_electrons": {"of_the_highest_filled_level": "In with 4 O has 20% (and gains 0.61 e), In with 4 O has 14% (and gains 0.41 e)", "closest_of_those_metals": "In–In at 3.32 Å, against 3.90 in the perfect film"}}, "end_over_the_start_eV": {"r²SCAN": -0.17, "HSE06": -0.31, "DD-PBE0": -0.29, "HISS": -0.13, "HSE06, relaxed": -0.3}, "barrier_eV": {"r²SCAN": 1.38, "HSE06": 1.46, "DD-PBE0": 1.46, "HISS": 1.77, "HSE06, relaxed": 1.42}, "barrier's_range_across_methods": {"eV": 0.39, "percent_of_their_mean": 26}, "zero-point_change_eV": -0.06, "rates": {"100 °C": {"prefactor_THz": 390.0, "log10_of_the_rate_per_second": {"r²SCAN": -4.1, "HSE06": -5.1, "DD-PBE0": -5.2, "HISS": -9.4, "HSE06, relaxed": -4.7}, "range_in_decades": 5.3, "H's_rate_over_D's": 3.8}, "250 °C": {"prefactor_THz": 120.0, "log10_of_the_rate_per_second": {"r²SCAN": 0.8, "HSE06": 0.0, "DD-PBE0": 0.0, "HISS": -3.0, "HSE06, relaxed": 0.4}, "range_in_decades": 3.8, "H's_rate_over_D's": 2.0}, "400 °C": {"prefactor_THz": 82.0, "log10_of_the_rate_per_second": {"r²SCAN": 3.6, "HSE06": 3.0, "DD-PBE0": 3.0, "HISS": 0.6, "HSE06, relaxed": 3.2}, "range_in_decades": 2.9, "H's_rate_over_D's": 1.7}}}]}], "note_on_the_runs": "A run of rough relaxations has up to four, with the time of all and the steps of the longest.", "run_times": ["rough r²SCAN relaxations of a search, in our DFT code, 9 runs (174 atoms): 399 to 583 s each on 8 vCPUs (AMD EPYC).", "rough r²SCAN bands, with their saddles and descents, in our DFT code, 29 runs (174 atoms): 101 to 3,026 s each on 8 vCPUs (AMD EPYC, Intel Xeon).", "r²SCAN saddle search and single point, in our DFT code, 4 runs (174 atoms): 354 to 433 s each on 8 vCPUs (AMD EPYC).", "single points in HSE06, DD-PBE0, HISS, with the search for lower states, in our DFT code, 6 runs (174 atoms): 39 to 55 s each on one H200.", "HSE06 saddle search and single point, in our DFT code, 3 runs (174 atoms): 32 to 55 s each on one H200.", "r²SCAN relaxation and single point, in our DFT code, 3 runs (174 atoms): 210 to 330 s each on 8 vCPUs (AMD EPYC).", "HSE06 relaxation and single point, in our DFT code, 3 runs (174 atoms): 22 to 23 s each on one H200.", "the whole cell's rough r²SCAN force constants, by finite differences, in our DFT code, 4 runs (174 atoms): 168 to 204 s each on one H200."]}